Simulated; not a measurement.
{"formula": "ScGa6", "space_group": "P4/nbm", "property": "orbital make-up of the electronic states", "method": {"name": "r²SCAN, with Löwdin's projections of the states", "program": "our DFT code", "known_error": "In our tests on 61 crystals, our DFT code and VASP agreed within 0.05 eV on a centre and 1 point on a share nine times in ten, but another choice of orbitals often changes a share by 10 to 60% of itself, and typically moves a centre by 0.1 eV, or by 0.3 for an early metal's d and 0.7 for a metal's p."}, "notes": ["Our DFT code projects the states on free atoms' orbitals, made orthogonal by Löwdin's method, and our own script averages over energy, so counts and shares are approximate.", "A shell's centre is the mean energy of the middle 80% of its filled states, over all its element's atoms, and its marks are the means around their 10% and 90% points. Its count includes its share of the bonds, so a formally empty shell has one too.", "Energies are from the Fermi level, and states are counted down to −17 eV. A shell may have gaps between its marks, so its centre is a mean and needn't be a level. Weight in a distant band can pull a mark far out, and the centre too.", "Densities of states are of both spins, and are converged to about 5%, except beside narrow peaks and in dips. Those at the Fermi level are averaged over about 0.1 eV, so beside a steep edge they take in its tail.", "The rest of the states lies in shells that aren't named, such as most elements' outer s, or in no orbital, as between the atoms. Most metals' empty p shells aren't projected on, so their neighbours' counts and shares take in part of that weight.", "The d shell of Sc is wide enough to take in part of the neighbours' states, so its weight in the filled states and at the Fermi level can be too high."], "values": {"filled_shells": {"Sc 3d": {"electrons_per_atom": 1.8, "centre_eV": -1.83, "lower_mark_eV": -6.0, "upper_mark_eV": -0.3}, "Ga 4s": {"electrons_per_atom": 1.0, "centre_eV": -6.48, "lower_mark_eV": -10.5, "upper_mark_eV": -1.9}, "Ga 4p": {"electrons_per_atom": 2.1, "centre_eV": -4.0, "lower_mark_eV": -9.1, "upper_mark_eV": -0.9}}, "states_at_the_fermi_level_per_eV_per_atom": 0.18, "mean_states_per_eV_per_atom_in_ranges_from_the_fermi_level": {"−1.5 to 0 eV": 0.37, "−0.3 to 0 eV": 0.22, "0 to 0.3 eV": 0.16, "0 to 1.5 eV": 0.42}, "shares_at_the_fermi_level_percent": {"Ga 4p": 55, "Sc 3d": 29, "Ga 4s": 13, "the rest": 3}, "states_at_the_fermi_level_per_eV_per_atom_of_its_element": {"Sc 3d": 0.37, "Ga 4s": 0.029, "Ga 4p": 0.12}}, "structure": {"origin_choice": 2, "cell": {"a": 5.846, "c": 7.356}, "sites": [["Sc", "2c", 0.75, 0.25, 0], ["Ga", "4g", 0.25, 0.25, 0.1614], ["Ga", "8m", 0.0768, 0.9232, 0.351]], "relaxed_in": "r²SCAN", "starting_structure": "a guess, made by putting other elements into another crystal's structure, and relaxing or resizing it with learned potentials"}, "ground_state": {"method": "r²SCAN", "program": "our DFT code", "energy_above_hull_meV_per_atom": 49, "magnetic_order": "none"}, "notes_on_the_results": {"notes": ["Within 1.5 eV of the Fermi level the density of states, per eV and atom and averaged over about 0.1 eV, is highest (0.78) at +1.40 eV. Within 1.5 eV of the Fermi level it is lowest (0.15) at +0.25 eV."]}, "run_times": {"this_property": ["Our DFT code, r²SCAN single point with density of states (14 atoms, 180 k-points, 1,089-point k-mesh for the density of states): 20 s on 16 vCPUs (Intel Xeon)."]}}